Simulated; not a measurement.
{"series": "On Ni(111) with an adatom, one Ni atom takes one PF₃ after another", "what_changes": "their number", "about": "These values are gathered from the members' own records, and the series may have further members that aren't given here. A pair of members is compared in the methods that have both. The methods disagree on it if two put it in opposite orders, each by more than any stated margin, and it's otherwise too close to tell if one is within that margin. Signs are counted likewise. A percentage is null where the mean size is within the margin. Agreement between methods doesn't show that they're right.", "quantities": [{"quantity": "the energy to take up the last ligand, in eV", "methods_and_checks": ["A model of a step in thermal atomic layer etching. Materials and reagents are varied systematically, so this pair needn't be a known or workable etch. Each value is the energy of its equation's right side less the left, so a large positive one is a very unfavourable step. What isn't in square brackets is a gas. Each gas is the one written molecule, though some would condense or form dimers, as those of Al and Ga do strongly. Plane-wave PAW DFT, with no zero-point terms. Learned potentials proposed the structures, r²SCAN+rVV10 converged them, and any other method is a single point on those. RPBE has no dispersion term, so can put a state that dispersion binds, as it does a large adsorbed molecule, far too high. This sort of step hasn't been checked against measurements on surfaces."], "members": [{"member": "1", "note": "[surface] + PF₃ → [Ni with 1 PF₃]. By DFT, the surface with 1 PF₃ on its Ni atom is metastable by about 0.8 eV.", "r²SCAN+rVV10": -1.66, "rev-vdW-DF2": -1.37, "RPBE": -0.87}, {"member": "2", "note": "[Ni with 1 PF₃] + PF₃ → [Ni with 2 PF₃]. By DFT, the surface with 1 PF₃ on its Ni atom is metastable by about 0.8 eV.", "r²SCAN+rVV10": -1.86, "rev-vdW-DF2": -1.44, "RPBE": -0.77}, {"member": "3", "note": "[Ni with 2 PF₃] + PF₃ → [Ni with 3 PF₃]. By a learned potential, the surface with 3 PF₃ on its Ni atom is metastable by about 0.9 eV.", "r²SCAN+rVV10": -1.62, "rev-vdW-DF2": -1.04, "RPBE": -0.23}, {"member": "4", "note": "[Ni with 3 PF₃] + PF₃ → [Ni with 4 PF₃]. In r²SCAN+rVV10 the last PF₃'s uptake costs energy. Only forms that hold it on this Ni atom were counted, so that state may be a forced one, whose energy includes the cost of opening the site, or a lower form was missed. The bonds that tie the atom to the surface fall from 3 to 0. By a learned potential, the surface with 4 PF₃ on its Ni atom is metastable by about 4.2 eV.", "r²SCAN+rVV10": 0.47, "rev-vdW-DF2": 0.38, "RPBE": 0.01}], "agreement": {"margin": 0.03, "rev-vdW-DF2 against r²SCAN+rVV10": {"on_each_member's_sign": {"agree": 4, "disagree": 0}, "on_each_pair's_order": {"agree": 6, "disagree": 0}, "mean_difference": 0.3, "mean_absolute_difference_as_percent_of_the_mean_size": 24.6, "mean_absolute_difference_in_changes_between_members_as_percent_of_their_mean_size": 30.4}, "RPBE against r²SCAN+rVV10": {"on_each_member's_sign": {"agree": 3, "disagree": 0, "too_close_to_tell": 1}, "on_each_pair's_order": {"agree": 5, "disagree": 1}, "mean_difference": 0.703, "mean_absolute_difference_as_percent_of_the_mean_size": 66.5, "mean_absolute_difference_in_changes_between_members_as_percent_of_their_mean_size": 83.2}}}, {"quantity": "the energy for the atom to leave with its ligands, in eV", "methods_and_checks": ["A model of a step in thermal atomic layer etching. Materials and reagents are varied systematically, so this pair needn't be a known or workable etch. Each value is the energy of its equation's right side less the left, so a large positive one is a very unfavourable step. What isn't in square brackets is a gas. Each gas is the one written molecule, though some would condense or form dimers, as those of Al and Ga do strongly. Plane-wave PAW DFT, with no zero-point terms. Learned potentials proposed the structures, r²SCAN+rVV10 converged them, and any other method is a single point on those. RPBE has no dispersion term, so can put a state that dispersion binds, as it does a large adsorbed molecule, far too high. This sort of step hasn't been checked against measurements on surfaces."], "members": [{"member": "1", "note": "[Ni with 1 PF₃] → [flat surface] + Ni(PF₃). By DFT, the surface with 1 PF₃ on its Ni atom is metastable by about 0.8 eV.", "r²SCAN+rVV10": 3.45, "rev-vdW-DF2": 3.01, "RPBE": 2.23}, {"member": "2", "note": "[Ni with 2 PF₃] → [flat surface] + Ni(PF₃)₂. By a learned potential, the surface with 2 PF₃ on its Ni atom is metastable by about 0.4 eV.", "r²SCAN+rVV10": 3.31, "rev-vdW-DF2": 2.74, "RPBE": 1.5}, {"member": "3", "note": "[Ni with 3 PF₃] → [flat surface] + Ni(PF₃)₃. By a learned potential, the surface with 3 PF₃ on its Ni atom is metastable by about 0.9 eV.", "r²SCAN+rVV10": 3.1, "rev-vdW-DF2": 2.29, "RPBE": 0.5}, {"member": "4", "note": "[Ni with 4 PF₃] → [flat surface] + Ni(PF₃)₄. In r²SCAN+rVV10 the last PF₃'s uptake costs energy. Only forms that hold it on this Ni atom were counted, so that state may be a forced one, whose energy includes the cost of opening the site, or a lower form was missed. The bonds that tie the atom to the surface fall from 3 to 0. By a learned potential, the surface with 4 PF₃ on its Ni atom is metastable by about 4.2 eV.", "r²SCAN+rVV10": 0.71, "rev-vdW-DF2": 0.45, "RPBE": -0.53}], "agreement": {"margin": 0.03, "rev-vdW-DF2 against r²SCAN+rVV10": {"on_each_member's_sign": {"agree": 4, "disagree": 0}, "on_each_pair's_order": {"agree": 6, "disagree": 0}, "mean_difference": -0.52, "mean_absolute_difference_as_percent_of_the_mean_size": 19.7, "mean_absolute_difference_in_changes_between_members_as_percent_of_their_mean_size": 21.1}, "RPBE against r²SCAN+rVV10": {"on_each_member's_sign": {"agree": 3, "disagree": 1}, "on_each_pair's_order": {"agree": 6, "disagree": 0}, "mean_difference": -1.72, "mean_absolute_difference_as_percent_of_the_mean_size": 65.0, "mean_absolute_difference_in_changes_between_members_as_percent_of_their_mean_size": 55.9}}}, {"quantity": "the energy of the whole removal from this site, in eV", "methods_and_checks": ["A model of a step in thermal atomic layer etching. Materials and reagents are varied systematically, so this pair needn't be a known or workable etch. Each value is the energy of its equation's right side less the left, so a large positive one is a very unfavourable step. What isn't in square brackets is a gas. Each gas is the one written molecule, though some would condense or form dimers, as those of Al and Ga do strongly. Plane-wave PAW DFT, with no zero-point terms. Learned potentials proposed the structures, r²SCAN+rVV10 converged them, and any other method is a single point on those. RPBE has no dispersion term, so can put a state that dispersion binds, as it does a large adsorbed molecule, far too high. This sort of step hasn't been checked against measurements on surfaces."], "members": [{"member": "1", "note": "[surface] + PF₃ → [flat surface] + Ni(PF₃).", "r²SCAN+rVV10": 1.79, "rev-vdW-DF2": 1.64, "RPBE": 1.36}, {"member": "2", "note": "[surface] + 2 PF₃ → [flat surface] + Ni(PF₃)₂.", "r²SCAN+rVV10": -0.21, "rev-vdW-DF2": -0.07, "RPBE": -0.14}, {"member": "3", "note": "[surface] + 3 PF₃ → [flat surface] + Ni(PF₃)₃.", "r²SCAN+rVV10": -2.05, "rev-vdW-DF2": -1.56, "RPBE": -1.37}, {"member": "4", "note": "[surface] + 4 PF₃ → [flat surface] + Ni(PF₃)₄.", "r²SCAN+rVV10": -3.97, "rev-vdW-DF2": -3.02, "RPBE": -2.39}], "agreement": {"margin": 0.03, "rev-vdW-DF2 against r²SCAN+rVV10": {"on_each_member's_sign": {"agree": 4, "disagree": 0}, "on_each_pair's_order": {"agree": 6, "disagree": 0}, "mean_difference": 0.357, "mean_absolute_difference_as_percent_of_the_mean_size": 21.6, "mean_absolute_difference_in_changes_between_members_as_percent_of_their_mean_size": 19.1}, "RPBE against r²SCAN+rVV10": {"on_each_member's_sign": {"agree": 4, "disagree": 0}, "on_each_pair's_order": {"agree": 6, "disagree": 0}, "mean_difference": 0.475, "mean_absolute_difference_as_percent_of_the_mean_size": 34.4, "mean_absolute_difference_in_changes_between_members_as_percent_of_their_mean_size": 34.7}}}, {"quantity": "the energy of the whole removal from the bulk crystal, in eV", "methods_and_checks": ["A model of a step in thermal atomic layer etching. Materials and reagents are varied systematically, so this pair needn't be a known or workable etch. Each value is the energy of its equation's right side less the left, so a large positive one is a very unfavourable step. What isn't in square brackets is a gas. Each gas is the one written molecule, though some would condense or form dimers, as those of Al and Ga do strongly. Plane-wave PAW DFT, with no zero-point terms. Learned potentials proposed the structures, r²SCAN+rVV10 converged them, and any other method is a single point on those. RPBE has no dispersion term, so can put a state that dispersion binds, as it does a large adsorbed molecule, far too high. This sort of step hasn't been checked against measurements on surfaces."], "members": [{"member": "1", "note": "[Ni's share of the crystal] + PF₃ → Ni(PF₃).", "r²SCAN+rVV10": 3.09, "rev-vdW-DF2": 2.79, "RPBE": 2.36}, {"member": "2", "note": "[Ni's share of the crystal] + 2 PF₃ → Ni(PF₃)₂.", "r²SCAN+rVV10": 1.09, "rev-vdW-DF2": 1.07, "RPBE": 0.86}, {"member": "3", "note": "[Ni's share of the crystal] + 3 PF₃ → Ni(PF₃)₃.", "r²SCAN+rVV10": -0.75, "rev-vdW-DF2": -0.42, "RPBE": -0.37}, {"member": "4", "note": "[Ni's share of the crystal] + 4 PF₃ → Ni(PF₃)₄.", "r²SCAN+rVV10": -2.67, "rev-vdW-DF2": -1.88, "RPBE": -1.39}], "agreement": {"margin": 0.03, "rev-vdW-DF2 against r²SCAN+rVV10": {"on_each_member's_sign": {"agree": 4, "disagree": 0}, "on_each_pair's_order": {"agree": 6, "disagree": 0}, "mean_difference": 0.2, "mean_absolute_difference_as_percent_of_the_mean_size": 18.9, "mean_absolute_difference_in_changes_between_members_as_percent_of_their_mean_size": 18.9}, "RPBE against r²SCAN+rVV10": {"on_each_member's_sign": {"agree": 4, "disagree": 0}, "on_each_pair's_order": {"agree": 6, "disagree": 0}, "mean_difference": 0.175, "mean_absolute_difference_as_percent_of_the_mean_size": 34.5, "mean_absolute_difference_in_changes_between_members_as_percent_of_their_mean_size": 34.7}}}]}